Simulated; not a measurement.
{"title": "Ordered monolayers of R–Si(OH)₃ (R = biphenyl-4-yl) on α-cristobalite SiO₂(101) with 4.9 single silanols per nm²", "method": "Plane-wave PAW DFT in VASP 6.6.1, at 0 K with no vibrations. rev-vdW-DF2 relaxed the structures, and r²SCAN+rVV10, optB88-vdW and BEEF-vdW are single points on those. The three vdW-DFs use VASP's recommended PAW datasets at 500 eV, and r²SCAN+rVV10 harder ones at 600 eV. The single points have real-space projectors, a dipole correction and on a metal a finer mesh of k-points than the relaxations. Smearing is Gaussian, of 0.15 eV on a metal and otherwise 0.03, and energies are extrapolated to none. At each density, rigid molecules with extended chains were packed from random starts, the learned potential PET-MAD-S with D3 relaxed and varied the best of those, and DFT relaxed the lowest few. The free molecule is the lowest of up to four conformers, with its chain extended.", "known_errors": "This kind of calculation missed our marks against measured monolayers, each of which was compared at its measured density, or else at the one with the lowest energy per molecule. For 33 layers the change of work function was off by 0.5 to 0.6 eV (69 to 87%, by the functional), mostly too negative, which is about as poor as guessing one value. Only 8 of those were measured from a clean face, and there rev-vdW-DF2 was off by 0.4 eV (56%). The tilts of 22 were off by 23° (109%), mostly too large. The thicknesses of 13 were off by 18%, and the densities of 18 by 19%, both mostly too small. The energies are unchecked. A second, harder search of 55 random layers found a packing over 0.1 eV lower for 3 of them, by up to 0.3 eV (16%). It moved their changes of work function, which depend strongly on the packing, by about 0.14 eV (12%) on average, and by up to 1.6 eV. Finer k-points moved 16 layers' energies by at most 0.02 eV (0.3% on average). The layer is a perfect crystal with at most three molecules in its cell, on a flat face. So small a cell can space the heads unevenly, which overstates a layer's crowding. A real layer has disordered chains, domains and pinholes, and may rebuild the face, as thiolates do on Cu, Ag and Au by binding adatoms. The search started from the stated form of the head, with acidic protons free to move, so another form may be lower. No barrier to forming the layer, or to its falling apart, was calculated. The energies leave out the entropy that a gas loses on binding, and any solvent, so they don't by themselves say which density forms. Its silanols aren't condensed with each other, as a real silane layer's partly are.", "face": {"name": "α-cristobalite SiO₂(101) with 4.9 single silanols per nm²", "made": "The slab was cut from the bulk crystal, with two sheets of tetrahedra. Its lowest layers are held at the bulk's places, and their cut bonds are capped with H. Its top was annealed with the learned potential PET-MAD-S 1.6, and r²SCAN+rVV10 then chose among several forms. It keeps the lattice constants of r²SCAN+rVV10, and was relaxed again in each layer's own cell."}, "molecule": {"formula": "C₁₂H₁₂O₃Si", "smiles": "O[Si](O)(O)c1ccc(cc1)c1ccccc1", "R": "biphenyl-4-yl"}, "equation": "O–H* + R–Si(OH)₃ → O–Si(OH)₂R* + H₂O", "notation": "* marks what is on the face, and a negative energy is downhill from the clean face and the gas. A tilt is from the face's normal, and the thickness runs from the clean face's highest atom to each molecule's highest, both other than H, and is averaged over the cell's molecules. The change of work function is that of the vacuum level over the face, against that under the slab. It leaves out band bending.", "layers": [{"molecules_per_nm²": 4.9, "area_per_molecule_Å²": 20.4, "molecules_in_the_cell": 2, "k_points": "4×2", "energy_of_the_equation_per_molecule_eV": {"rev-vdW-DF2": -1.06, "r²SCAN+rVV10": -1.17, "optB88-vdW": -1.46, "BEEF-vdW": -0.51}, "energy_per_area_in_rev-vdW-DF2_eV_per_nm²": -5.2, "change_of_work_function_eV": {"rev-vdW-DF2": -0.7, "r²SCAN+rVV10": -0.69, "optB88-vdW": -0.7, "BEEF-vdW": -0.71}, "tilt_of_each_tail_degrees": [5, 5], "thickness_Å": 10.1, "each_molecule's_bonds_to_the_face_Å": ["Si–O 1.68", "Si–O 1.67"], "packings_relaxed_with_the_potential": 80, "DFT's_other_packings_above_it_eV_per_molecule": [0.02, 0.03], "notes_on_the_results": {"doubts": ["One of the face's O has moved by 1.1 Å under the layer, and the values include that change of the face."]}}, {"molecules_per_nm²": 2.45, "area_per_molecule_Å²": 40.8, "molecules_in_the_cell": 1, "k_points": "4×2", "energy_of_the_equation_per_molecule_eV": {"rev-vdW-DF2": -1.38, "r²SCAN+rVV10": -1.44, "optB88-vdW": -1.73, "BEEF-vdW": -1.13}, "energy_per_area_in_rev-vdW-DF2_eV_per_nm²": -3.4, "change_of_work_function_eV": {"rev-vdW-DF2": -1.84, "r²SCAN+rVV10": -1.85, "optB88-vdW": -1.84, "BEEF-vdW": -1.81}, "tilt_of_each_tail_degrees": [61], "thickness_Å": 6.6, "each_molecule's_bonds_to_the_face_Å": ["Si–O 1.62"], "packings_relaxed_with_the_potential": 76, "DFT's_other_packings_above_it_eV_per_molecule": [0.04, 0.08]}], "between_the_densities": {"molecules_per_nm²_with_the_lowest_energy_per_molecule": {"rev-vdW-DF2": 2.45, "r²SCAN+rVV10": 2.45, "optB88-vdW": 2.45, "BEEF-vdW": 2.45}, "one_density_is_within_0.05_eV_of_the_lowest_in_every_method": true, "energy_of_each_added_molecule_eV": {"from 2.45 to 4.90 per nm²": {"rev-vdW-DF2": -0.7, "r²SCAN+rVV10": -0.9, "optB88-vdW": -1.2, "BEEF-vdW": 0.1}}, "note": "An added molecule's energy is a small difference between two layers, which magnifies their errors several times."}, "structure_of_one_layer": {"molecules_per_nm²": 4.9, "cell_Å": [[3.727, -3.173, 0.0], [5.402, 6.346, 0.0], [0.0, 0.0, 42.0]], "atoms_Å": ["O 5.86 1.10 2.33 held", "Si 6.59 2.54 2.35 held", "H 7.08 2.81 1.00 held", "O 5.54 3.69 2.77 held", "Si 2.25 0.29 2.84 held", "H 1.73 0.18 1.47 held", "O 3.73 -0.36 2.90 held", "O 2.38 1.84 3.29 held", "Si 5.23 0.02 3.35 held", "O 7.81 2.58 3.41 held", "Si 5.39 4.90 3.85", "O 1.28 -0.48 3.89", "O 5.21 0.53 4.91", "O 5.23 4.28 5.32", "O 4.54 -1.39 6.74", "Si 5.09 0.13 6.49", "O 4.03 1.10 7.27", "Si 5.74 4.64 6.83", "O 7.32 4.97 6.90", "O -0.49 -0.43 7.38", "Si 3.26 -2.00 7.56", "O 6.55 0.28 7.19", "Si 3.98 2.58 7.92", "O 5.42 3.29 7.67", "O 3.34 -1.71 9.18", "O 3.79 2.55 9.54", "Si 2.26 -1.10 10.32", "O 2.08 0.50 10.10", "O 0.78 -1.78 10.01", "C 2.70 -1.46 12.09", "C 3.97 -1.58 12.69", "C 4.10 -1.67 14.08", "C 2.98 -1.62 14.92", "C 1.71 -1.53 14.32", "C 1.58 -1.46 12.94", "C 3.10 -1.64 16.40", "C 2.87 -0.46 17.13", "C 2.96 -0.45 18.53", "C 3.27 -1.63 19.21", "C 3.48 -2.81 18.50", "C 3.41 -2.81 17.11", "H 1.22 0.89 9.81", "H 0.84 -2.76 9.95", "H 4.87 -1.59 12.08", "H 5.10 -1.74 14.51", "H 0.82 -1.51 14.95", "H 0.57 -1.38 12.52", "H 2.62 0.46 16.61", "H 2.79 0.48 19.07", "H 3.33 -1.63 20.30", "H 3.72 -3.74 19.02", "H 3.59 -3.74 16.56", "Si 3.01 3.61 10.57", "O 3.45 5.14 10.12", "O 1.40 3.46 10.33", "C 3.46 3.31 12.34", "C 3.35 4.45 13.16", "C 3.51 4.37 14.54", "C 3.82 3.15 15.15", "C 3.98 2.02 14.34", "C 3.79 2.09 12.96", "C 3.93 3.09 16.64", "C 2.78 3.15 17.43", "C 2.86 3.16 18.82", "C 4.11 3.10 19.45", "C 5.27 3.04 18.67", "C 5.18 3.03 17.28", "H 4.44 5.21 10.01", "H 0.85 4.26 10.11", "H 3.11 5.43 12.72", "H 3.39 5.26 15.15", "H 4.25 1.05 14.79", "H 3.89 1.18 12.37", "H 1.79 3.21 16.95", "H 1.94 3.21 19.41", "H 4.18 3.11 20.54", "H 6.25 2.99 19.15", "H 6.10 2.99 16.69"]}, "run_times": ["rev-vdW-DF2 relaxation of a molecule in VASP, with the learned potential PET-MAD-S choosing the steps (28 atoms): 680 s on 32 vCPUs (AMD EPYC).", "single points of a molecule in VASP, in rev-vdW-DF2, optB88-vdW, BEEF-vdW (28 atoms): 430 s on 32 vCPUs (AMD EPYC).", "single points of a molecule in VASP, in r²SCAN+rVV10 (28 atoms): 297 s on 32 vCPUs (AMD EPYC).", "rev-vdW-DF2 relaxation of a molecule in VASP, with the learned potential PET-MAD-S choosing the steps (3 atoms): 206 s on 8 vCPUs (AMD EPYC).", "single points of a molecule in VASP, in rev-vdW-DF2, optB88-vdW, BEEF-vdW (3 atoms): 410 s on 8 vCPUs (AMD EPYC).", "single points of a molecule in VASP, in r²SCAN+rVV10 (3 atoms): 295 s on 8 vCPUs (AMD EPYC).", "search over packings with the learned potential PET-MAD-S and D3 (78 atoms): 394 s on 32 vCPUs (Intel Xeon).", "rev-vdW-DF2 relaxation in VASP, with the learned potential PET-MAD-S choosing the steps, 6 runs (53 to 78 atoms): 494 to 959 s each on 32 vCPUs (AMD EPYC, Intel Xeon).", "rev-vdW-DF2 relaxation in VASP, with the learned potential PET-MAD-S choosing the steps, 3 runs (28 atoms): 519 to 726 s each on 16 vCPUs (AMD EPYC).", "single points in VASP, in rev-vdW-DF2, optB88-vdW, BEEF-vdW, 2 runs (53 to 78 atoms): 598 to 748 s each on 32 vCPUs (AMD EPYC).", "single points in VASP, in r²SCAN+rVV10, 3 runs (28 to 78 atoms): 557 to 663 s each on 32 vCPUs (AMD EPYC).", "single points in VASP, in rev-vdW-DF2, with spin, 2 runs (53 to 78 atoms): 390 to 512 s each on 32 vCPUs (AMD EPYC).", "single points in VASP, in rev-vdW-DF2, optB88-vdW, BEEF-vdW (28 atoms): 668 s on 16 vCPUs (AMD EPYC).", "search over packings with the learned potential PET-MAD-S and D3 (53 atoms): 434 s on 16 vCPUs (AMD EPYC)."]}